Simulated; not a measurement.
{"formula": "GdBe3As3", "space_group": "R-3", "property": "altermagnetism and spin splitting", "method": {"name": "r²SCAN", "program": "dft", "known_error": "Its classing of a given order agreed with a second analysis for all 137 antiferromagnets in our tests, so it is as sure as the calculated order and structure."}, "notes": ["The remaining notes are on the crystal's structure and ground state.", "r²SCAN can choose the wrong magnetic order, or give one to a crystal that really has none."], "caution": "The crystal's structure or ground state is in some doubt; see the notes after the results.", "values": {"is_altermagnet": false, "largest_spin_moment_within_a_sphere_μB": 7.0}, "structure": {"cell": {"a": 6.635, "c": 19.994}, "sites": [["Gd", "6c", 0, 0, 0.1663], ["Be", "18f", 0.0011, 0.3307, 0.9584], ["As", "18f", 0.0007, 0.3286, 0.4083]], "relaxed_in": "r²SCAN", "starting_structure": "a guess, made by putting other elements into another crystal's structure, and relaxing or resizing it with learned potentials"}, "ground_state": {"method": "r²SCAN", "program": "dft", "energy_above_hull_meV_per_atom": 0, "magnetic_order": "antiferromagnetic"}, "notes_on_the_results": {"notes": ["In the calculated order, spins are parallel out to 3.83 Å, and opposed in 1/7 of the Gd–Gd pairs at 6.64 Å and in none at 7.66 Å. The real crystal's pattern can be another.", "It isn't an altermagnet, since a translation takes one spin's atoms to the other's, which makes the two spins' bands the same at every k-point. None of the orders that were searched is one.", "The remaining notes are on the crystal's structure and ground state.", "In r²SCAN, a gap as narrow as this crystal's is often half the real one, or less."]}}